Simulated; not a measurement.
{"formula": "Ba7Ga10", "space_group": "R-3m", "property": "Bader charges", "method": {"name": "r²SCAN, with Bader's analysis of the density", "program": "our DFT code", "known_error": "In our tests on over 100 crystals, our DFT code's and VASP's mean charges of an element differed by 0.01 e in the median, and by about 0.3 e at most, in perchlorates, where our DFT code's match a calculation with all the electrons."}, "notes": ["Sites are numbered by element in the order of the structure's list, and are given only where an element's atoms differ by 0.05 e or more.", "A Bader charge is not an oxidation state: in a salt it's usually smaller, and in an alloy it also counts how the atoms share the space.", "Our own script averages the atoms' charges, and gives any maximum of the density on a bond between two like atoms of a non-metal or metalloid to those atoms."], "caution": "Some of these results are doubtful; see the notes after them.", "values": {"mean_charges_e": null}, "structure": {"cell": {"a": 5.985, "c": 47.748}, "sites": [["Ba", "3a", 0, 0, 0], ["Ba", "6c", 0, 0, 0.14], ["Ba", "6c", 0, 0, 0.3706], ["Ba", "6c", 0, 0, 0.4462], ["Ga", "6c", 0, 0, 0.2182], ["Ga", "6c", 0, 0, 0.2982], ["Ga", "18h", 0.1526, 0.8474, 0.9254]], "relaxed_in": "r²SCAN", "starting_structure": "a guess, made by putting other elements into another crystal's structure, and relaxing or resizing it with learned potentials"}, "ground_state": {"method": "r²SCAN", "program": "our DFT code", "energy_above_hull_meV_per_atom": 36, "magnetic_order": "ferromagnetic"}, "notes_on_the_results": {"notes": ["A run for this analysis departs from the ground state's: a moment differs by 0.75 μB. So one of the two isn't converged, or they are in different states. For that reason its figures, which follow, don't count as the crystal's values.", "Bader charges, in e, as each element's mean: Ba +0.99 and Ga −0.70.", "Where an element's atoms differ, their charges by site are: Ba1 +1.18, Ba2 +1.00, Ba3 +1.07, Ba4 +0.82, Ga1 −1.01, Ga2 −0.88 and Ga3 −0.53.", "The atoms' regions have mean volumes, in Å³, of: Ba 31.9 and Ga 27.0.", "The remaining notes are on the crystal's structure and ground state.", "DFT often gives a metal weak moments that the real one lacks, so this one's may not be real."]}, "run_times": {"this_property": ["Our DFT code, r²SCAN single point with Bader charges, 2 runs (17 atoms, 242 k-points, spin-polarised): 2.0 to 2.4 min each on 16 vCPUs (AMD EPYC)."]}}